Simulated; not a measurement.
{"series": "Paramagnetic pairs with S on a site of C in 4H-SiC, at the charge +1", "what_changes": "its partner (a small v is a vacancy)", "about": "These values are gathered from the members' own records, and the series may have further members that aren't given here. A pair of members is compared in the methods that have both. The methods disagree on it if two put it in opposite orders, each by more than any stated margin, and it's otherwise too close to tell if one is within that margin. Signs are counted likewise. A percentage is null where the mean size is within the margin. Agreement between methods doesn't show that they're right.", "quantities": [{"quantity": "the principal hyperfine coupling of ¹³C, for the shell and along the axis where it's largest in HSE06, in MHz", "methods_and_checks": ["These are calculated by DFT in VASP, in HSE06, a dielectric-dependent PBE0, r²SCAN and PBEsol, all at HSE06's static structure, with no spin–orbit coupling. Even in the hybrids, a small isotropic part can be off by tens of per cent or more for that reason, as each record's tests on radicals show. Each cell has one k-point. For the same spin density a coupling goes as 1/S. Against measured couplings, HSE06's median error in size was 7% for nuclei other than transition-metal guests' own, which passed our check, and 39% for those, which missed it: d³ and d⁵ ions were too small, and the d⁷ and d⁸ ions of Co, Ni and Cu too large."], "members": [{"member": "Be_Si, S = 1/2", "note": "on the hexagonal site of Si and the quasi-cubic site of C. In PBEsol this coupling differs between the one k-point and a mesh by 10% of the larger.", "HSE06": 135.0, "DD-PBE0": 115.0, "r²SCAN": 140.0, "PBEsol": 74.7}, {"member": "C_Si, S = 1/2", "note": "on the hexagonal site of C and the quasi-cubic site of Si", "HSE06": 226.0, "DD-PBE0": 207.0, "r²SCAN": 288.0, "PBEsol": 163.0}, {"member": "C_i, S = 1/2", "note": "on the quasi-cubic site of C; its own record has a further note", "HSE06": 180.0, "DD-PBE0": 169.0, "r²SCAN": 231.0, "PBEsol": 146.0}, {"member": "Mg_Si, S = 1/2", "note": "on the quasi-cubic site of C and the quasi-cubic site of Si; averaged over more symmetry than its spin has in this cell", "HSE06": 132.0, "DD-PBE0": 112.0, "r²SCAN": 141.0, "PBEsol": 81.2}, {"member": "O_C, S = 1/2", "note": "on the hexagonal site of C and the hexagonal site of C; its one k-point may be rough; its spin is spread widely. In PBEsol this coupling differs between the one k-point and a mesh by 35% of the larger.", "HSE06": 37.2, "DD-PBE0": 36.7, "r²SCAN": 36.4, "PBEsol": 35.3}, {"member": "O_i, S = 1/2", "note": "on the quasi-cubic site of C; never the lowest charge", "HSE06": 192.0, "DD-PBE0": 182.0, "r²SCAN": 243.0, "PBEsol": 162.0}, {"member": "S_C, S = 1/2", "note": "on the hexagonal site of C and the quasi-cubic site of C", "HSE06": 42.8, "DD-PBE0": 41.4, "r²SCAN": 46.0, "PBEsol": 36.5}, {"member": "Ti_Si, S = 1/2", "note": "on the quasi-cubic site of C and the quasi-cubic site of Si; the PAW file's error in its metal's a is large; perhaps not the lowest state. In PBEsol this coupling differs between the one k-point and a mesh by 15% of the larger.", "HSE06": 14.4, "DD-PBE0": 16.7, "r²SCAN": 19.2, "PBEsol": 23.3}, {"member": "V_Si, S = 1", "note": "on the quasi-cubic site of C and the quasi-cubic site of Si", "HSE06": -12.9, "DD-PBE0": -12.1, "r²SCAN": -10.8, "PBEsol": -11.0}, {"member": "v_C, S = 1/2", "note": "on the hexagonal site of C and the quasi-cubic site of C", "HSE06": 45.1, "DD-PBE0": 43.6, "r²SCAN": 48.2, "PBEsol": 40.8}, {"member": "v_Si, S = 3/2", "note": "on the hexagonal site of Si and the quasi-cubic site of C; another state is close", "HSE06": 77.0, "DD-PBE0": 73.4, "r²SCAN": 95.1, "PBEsol": 64.4}], "agreement": {"margin": 1.0, "all methods": {"on_each_member's_sign": {"agree": 11, "disagree": 0}, "on_each_pair's_order": {"agree": 53, "disagree": 1, "too_close_to_tell": 1}}, "DD-PBE0 against HSE06": {"on_each_member's_sign": {"agree": 11, "disagree": 0}, "on_each_pair's_order": {"agree": 55, "disagree": 0}, "mean_difference": -7.63, "mean_absolute_difference_as_percent_of_the_mean_size": 8.2, "mean_absolute_difference_in_changes_between_members_as_percent_of_their_mean_size": 10.7}, "r²SCAN against HSE06": {"on_each_member's_sign": {"agree": 11, "disagree": 0}, "on_each_pair's_order": {"agree": 54, "disagree": 0, "too_close_to_tell": 1}, "mean_difference": 19.0, "mean_absolute_difference_as_percent_of_the_mean_size": 19.2, "mean_absolute_difference_in_changes_between_members_as_percent_of_their_mean_size": 26.4}, "PBEsol against HSE06": {"on_each_member's_sign": {"agree": 11, "disagree": 0}, "on_each_pair's_order": {"agree": 53, "disagree": 1, "too_close_to_tell": 1}, "mean_difference": -22.9, "mean_absolute_difference_as_percent_of_the_mean_size": 25.0, "mean_absolute_difference_in_changes_between_members_as_percent_of_their_mean_size": 32.2}}}, {"quantity": "the principal hyperfine coupling of ²⁹Si, for the shell and along the axis where it's largest in HSE06, in MHz", "methods_and_checks": ["These are calculated by DFT in VASP, in HSE06, a dielectric-dependent PBE0, r²SCAN and PBEsol, all at HSE06's static structure, with no spin–orbit coupling. Even in the hybrids, a small isotropic part can be off by tens of per cent or more for that reason, as each record's tests on radicals show. Each cell has one k-point. For the same spin density a coupling goes as 1/S. Against measured couplings, HSE06's median error in size was 7% for nuclei other than transition-metal guests' own, which passed our check, and 39% for those, which missed it: d³ and d⁵ ions were too small, and the d⁷ and d⁸ ions of Co, Ni and Cu too large."], "members": [{"member": "Be_Si, S = 1/2", "note": "on the hexagonal site of Si and the quasi-cubic site of C", "HSE06": 29.6, "DD-PBE0": 24.6, "r²SCAN": 25.0, "PBEsol": 13.9}, {"member": "C_Si, S = 1/2", "note": "on the hexagonal site of C and the quasi-cubic site of Si", "HSE06": -59.2, "DD-PBE0": -58.1, "r²SCAN": -61.8, "PBEsol": -55.1}, {"member": "C_i, S = 1/2", "note": "on the quasi-cubic site of C; its own record has a further note", "HSE06": -119.0, "DD-PBE0": -119.0, "r²SCAN": -122.0, "PBEsol": -120.0}, {"member": "Mg_Si, S = 1/2", "note": "on the quasi-cubic site of C and the quasi-cubic site of Si; averaged over more symmetry than its spin has in this cell", "HSE06": 30.0, "DD-PBE0": 25.0, "r²SCAN": 26.1, "PBEsol": 16.3}, {"member": "O_C, S = 1/2", "note": "on the hexagonal site of C and the hexagonal site of C; its one k-point may be rough; its spin is spread widely. In PBEsol this coupling differs between the one k-point and a mesh by 59% of the larger.", "HSE06": -56.8, "DD-PBE0": -57.0, "r²SCAN": -56.5, "PBEsol": -55.2}, {"member": "O_i, S = 1/2", "note": "on the quasi-cubic site of C; never the lowest charge", "HSE06": 32.5, "DD-PBE0": 29.3, "r²SCAN": 32.6, "PBEsol": 22.1}, {"member": "S_C, S = 1/2", "note": "on the hexagonal site of C and the quasi-cubic site of C", "HSE06": -143.0, "DD-PBE0": -133.0, "r²SCAN": -154.0, "PBEsol": -112.0}, {"member": "Ti_Si, S = 1/2", "note": "on the quasi-cubic site of C and the quasi-cubic site of Si; the PAW file's error in its metal's a is large; perhaps not the lowest state. In PBEsol this coupling differs between the one k-point and a mesh by 16% of the larger.", "HSE06": -23.9, "DD-PBE0": -25.3, "r²SCAN": -24.0, "PBEsol": -29.3}, {"member": "V_Si, S = 1", "note": "on the quasi-cubic site of C and the quasi-cubic site of Si", "HSE06": -19.5, "DD-PBE0": -20.3, "r²SCAN": -20.3, "PBEsol": -22.5}, {"member": "v_C, S = 1/2", "note": "on the hexagonal site of C and the quasi-cubic site of C", "HSE06": -281.0, "DD-PBE0": -268.0, "r²SCAN": -296.0, "PBEsol": -242.0}, {"member": "v_Si, S = 3/2", "note": "on the hexagonal site of Si and the quasi-cubic site of C; another state is close", "HSE06": 11.7, "DD-PBE0": 10.7, "r²SCAN": 11.8, "PBEsol": 8.64}], "agreement": {"margin": 1.0, "all methods": {"on_each_member's_sign": {"agree": 11, "disagree": 0}, "on_each_pair's_order": {"agree": 52, "disagree": 1, "too_close_to_tell": 2}}, "DD-PBE0 against HSE06": {"on_each_member's_sign": {"agree": 11, "disagree": 0}, "on_each_pair's_order": {"agree": 54, "disagree": 0, "too_close_to_tell": 1}, "mean_difference": 0.682, "mean_absolute_difference_as_percent_of_the_mean_size": 5.0, "mean_absolute_difference_in_changes_between_members_as_percent_of_their_mean_size": 5.8}, "r²SCAN against HSE06": {"on_each_member's_sign": {"agree": 11, "disagree": 0}, "on_each_pair's_order": {"agree": 54, "disagree": 0, "too_close_to_tell": 1}, "mean_difference": -3.68, "mean_absolute_difference_as_percent_of_the_mean_size": 5.1, "mean_absolute_difference_in_changes_between_members_as_percent_of_their_mean_size": 5.0}, "PBEsol against HSE06": {"on_each_member's_sign": {"agree": 11, "disagree": 0}, "on_each_pair's_order": {"agree": 52, "disagree": 1, "too_close_to_tell": 2}, "mean_difference": 2.13, "mean_absolute_difference_as_percent_of_the_mean_size": 15.9, "mean_absolute_difference_in_changes_between_members_as_percent_of_their_mean_size": 17.7}}}]}